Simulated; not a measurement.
{"material": "F-43m GaN(110) on P6₃/mmc MoTe₂(0001)", "family": "junctions of semiconductors and insulators", "design": {"substrate": "MoTe2", "film": "GaN F-43m", "fit": 1}, "method": "One abrupt interface between two stoichiometric slabs in vacuum, at 0 K, with the film strained to the substrate. Indices are on the axes of each space group's standard setting. Each crystal was relaxed beforehand in r²SCAN+rVV10 in VASP. The learned potential PET-MAD ranked its faces and endings, and with D3 chose the arrangement, and but for magnetic metals and some other magnets set the film's thinning and inner displacements and each slab's far face, which DFT holds as they are. r²SCAN+rVV10 in our DFT code (PAW, 480 eV, dipole correction) relaxed up to 6 Å on each side of the interface, and the same atoms of each slab alone, for up to three pairs of endings. The values are those of the pair with the highest work of separation less the cost of its two cuts, which is the potential's less what the bare slabs gain in DFT. Band edges are those of the unstrained bulk crystals in HSE06, plus any spin–orbit shift from r²SCAN in VASP, lined up by the atoms' potentials in each slab's middle, and followed to the interface along any field there.", "check_against_measurements": {"summary": "The valence offsets were compared with published measurements on 103 pairs, whatever face was measured, and the conduction offsets on 40, many of them derived from measured gaps. They were 0.91 and 0.93 eV off (root mean square). Half of the valence offsets were within 0.38 eV, but 19 missed by over 1 eV, and the worst by 3.9 eV. Sorted afterwards, those with a face that is said to be made neutral by a partly filled plane, or with a warning of a field, did no better than predicting no change, and those with a gap of over 6 eV were about 1.2 eV off. The work and the dipole are unchecked. About a fifth of the library was added after this comparison: most of its magnets, ordered alloys and semimetals, every crystal of over 24 atoms, and those with Pr, Nd or a noble gas.", "properties": {"valence offset": {"bar": "missed, with a mean error in a change of 0.92 eV, against a bar of 0.35 and 1.76 for predicting no change", "least_change_taken_as_resolved": "0.95 eV"}, "conduction offset": {"bar": "missed, with a mean error in a change of 0.70 eV, against a bar of 0.35 and 1.42 for predicting no change", "least_change_taken_as_resolved": "0.95 eV"}}}, "known_limit": "Our DFT code often warns that a k-mesh, which is shifted off Γ, lacks the crystal's symmetry. For 107 bulk crystals with that warning, the HSE06 gaps were within 0.1 eV of VASP's. Its effect on the slabs is untested.", "warnings": ["Nothing tests how far the two crystals would react in time, or whether this interface could be grown. Other faces, endings or oxygen contents can give very different values."], "substrate": {"formula": "MoTe2", "space_group": "P6_3/mmc", "lattice_lengths_A": [3.546, 3.546, 14.239], "face": "(0001)", "cells_in_the_ending": 1, "outer_planes_before_relaxing": "Te, Mo at 1.8 Å", "on_the_relaxed_bare_face": "each element's outermost atom lies at a depth of 0.0 Å for Te and 1.8 Å for Mo", "hse06_gap_eV": 1.21, "r2scan_rvv10_gap_without_spin_orbit_coupling_eV": 0.9, "spin_orbit_coupling_included": true, "bare_ionisation_energy_eV": 5.14, "bare_electron_affinity_eV": 3.93}, "film": {"formula": "GaN", "space_group": "F-43m", "lattice_lengths_A": [4.497, 4.497, 4.497], "face": "(110)", "cells_in_the_ending": 1, "outer_planes_before_relaxing": "GaN, GaN at 1.6 Å", "on_the_relaxed_bare_face": "each element's outermost atom lies at a depth of 0.0 Å for N and 0.2 Å for Ga", "note": "The lattice lengths are the unstrained crystal's, and the bare levels the strained film's.", "hse06_gap_eV": 3.0, "r2scan_rvv10_gap_without_spin_orbit_coupling_eV": 2.14, "spin_orbit_coupling_included": true, "bare_ionisation_energy_eV": 6.65, "bare_electron_affinity_eV": 3.65}, "fit": "4 cells of GaN(110) on 5 of MoTe₂(0001), with [1-10] along [1-100], in 54.4 Å² and 156 atoms; the film is strained by −1.4% and −3.4% in the plane and +1.2% along its normal", "values": {"valence_offset_eV": -0.85, "conduction_offset_eV": 0.94, "work_of_separation_J_per_m2": 0.49, "shortest_distance_across_A": 3.03, "interface_dipole_eV": 0.66, "alignment": "straddling (type I), with the lower conduction edge in MoTe₂ and the higher valence edge in MoTe₂"}, "standard_errors": {}, "definitions": {"valence_offset_eV": "The film's valence edge less the substrate's.", "conduction_offset_eV": "The film's conduction edge less the substrate's.", "work_of_separation_J_per_m2": "The energy to part the interface into two relaxed slabs, with the film still strained.", "shortest_distance_across_A": "The shortest distance between an atom of the substrate and one of the film.", "interface_dipole_eV": "How far joining raises the film's levels against the substrate's, from where a common vacuum level puts them."}, "search": ["the learned potential PET-MAD, with D3's dispersion, relaxed 32 placings, and has a work of separation of 0.59 J/m² for this one", "MoTe₂ ends, before relaxing and in one cell of its face, in Te, Mo at 1.8 Å", "GaN ends, before relaxing and in one cell of its face, in GaN, GaN at 1.6 Å"], "other_endings": [], "bonding": "shortest distance across 3.03 Å (Ga–Te, the film's atom first); contacts within 1.17 times their covalent radii and 0.7 Å of both atoms' shortest: Ga–Te 1.8 per nm² at 3.03 Å", "structure": {"cell_A": [[0.0, 6.142, 0.0], [-8.865, -3.071, 0.0], [0.0, 0.0, 60.48]], "symbols": "Te Mo Te Te Mo Te Te Mo Te Te Mo Te Te Mo Te Te Mo Te Te Mo Te Te Mo Te Te Mo Te Te Mo Te Te Mo Te Te Mo Te Te Mo Te Te Mo Te Te Mo Te Te Mo Te Te Mo Te Te Mo Te Te Mo Te Te Mo Te Ga N Ga N Ga N Ga N Ga N Ga N Ga N Ga N Ga N Ga N Ga N Ga N Ga N Ga N Ga N Ga N Ga N Ga N Ga N Ga N Ga N Ga N Ga N Ga N Ga N Ga N Ga N Ga N Ga N Ga N Ga N Ga N Ga N Ga N Ga N Ga N Ga N Ga N Ga N Ga N Ga N Ga N Ga N Ga N Ga N Ga N Ga N Ga N", "substrate_atoms": 60, "positions_from_the_learned_potential_A": [[-5.32, 1.02, 7.52], [-7.1, 2.05, 9.31], [-5.32, 1.02, 11.11], [-7.09, 2.05, 14.58], [-5.32, 1.02, 16.38], [-7.09, 2.05, 18.18], [-5.32, 1.02, 21.7], [-7.09, 2.05, 23.5], [-5.32, 1.02, 25.29], [-7.09, 2.03, 28.78], [-5.32, 1.0, 30.58], [-7.07, 2.03, 32.4], [-1.78, 1.02, 7.52], [-3.55, 2.05, 9.31], [-1.78, 1.02, 11.11], [-3.55, 2.05, 14.58], [-1.77, 1.02, 16.38], [-3.55, 2.05, 18.18], [-1.77, 1.02, 21.7], [-3.55, 2.05, 23.5], [-1.77, 1.02, 25.29], [-3.55, 2.04, 28.79], [-1.77, 0.98, 30.57], [-3.53, 2.02, 32.35], [-3.55, 4.09, 7.52], [-5.33, -1.02, 9.31], [-3.55, 4.09, 11.11], [-5.32, -1.02, 14.58], [-3.55, 4.09, 16.38], [-5.32, -1.02, 18.18], [-3.55, 4.09, 21.7], [-5.32, -1.02, 23.5], [-3.55, 4.09, 25.29], [-5.32, -1.05, 28.79], [-3.54, 4.09, 30.6], [-5.34, -1.04, 32.36], [-7.1, -2.05, 7.52], [-0.01, 2.05, 9.31], [-7.1, -2.05, 11.11], [0.0, 2.05, 14.58], [-7.09, -2.05, 16.38], [0.0, 2.05, 18.18], [-7.09, -2.05, 21.7], [0.0, 2.05, 23.5], [-7.09, -2.05, 25.29], [-8.86, -1.04, 28.79], [-7.09, -2.08, 30.58], [-0.02, 2.03, 32.33], [-0.0, 4.09, 7.52], [-1.78, 5.12, 9.31], [-0.01, 4.09, 11.11], [-1.77, 5.12, 14.58], [0.0, 4.09, 16.38], [-1.77, 5.12, 18.18], [0.0, 4.09, 21.7], [-1.77, 5.12, 23.5], [0.0, 4.09, 25.29], [-1.77, 5.09, 28.78], [-8.86, 1.02, 30.59], [-1.76, 5.1, 32.41], [-7.14, 0.43, 52.71], [-6.19, -1.1, 52.96], [-0.69, 5.04, 51.35], [-8.43, 0.43, 51.3], [-7.34, 0.43, 49.68], [-6.19, 1.97, 49.71], [-0.7, 5.04, 48.09], [-8.42, 0.43, 48.09], [-7.34, 0.43, 46.48], [-6.2, 1.97, 46.48], [-0.7, 1.97, 44.88], [-8.42, 0.43, 44.88], [-7.34, 0.43, 43.27], [-6.2, -1.1, 43.27], [-0.7, 5.04, 41.66], [-8.42, 0.43, 41.66], [-7.34, 0.43, 40.06], [-6.21, 1.97, 40.06], [-0.69, 5.04, 38.46], [-8.42, 0.43, 38.45], [-7.34, 0.44, 36.82], [-6.21, 1.97, 36.86], [-0.54, 5.04, 35.38], [-8.4, 0.44, 35.22], [-2.7, 0.43, 52.71], [-1.75, 5.04, 52.96], [-5.12, 1.97, 51.35], [-3.99, 0.43, 51.3], [-2.9, 0.43, 49.68], [-1.76, 1.97, 49.71], [-5.13, 1.97, 48.09], [-3.99, 0.43, 48.09], [-2.91, 0.43, 46.48], [-1.77, 1.97, 46.48], [-5.13, -1.1, 44.88], [-3.99, 0.43, 44.88], [-2.91, 0.43, 43.27], [-1.77, 5.04, 43.27], [-5.13, 1.97, 41.66], [-3.99, 0.43, 41.66], [-2.91, 0.43, 40.05], [-1.77, 1.97, 40.06], [-5.12, 1.97, 38.48], [-3.98, 0.43, 38.44], [-2.9, 0.43, 36.81], [-1.78, 1.97, 36.85], [-4.93, 1.97, 35.45], [-3.97, 0.43, 35.21], [-7.14, 3.5, 52.71], [-6.19, 1.97, 52.96], [-0.69, 1.97, 51.35], [-8.43, -2.64, 51.3], [-7.34, 3.5, 49.68], [-6.19, -1.1, 49.71], [-0.7, 1.97, 48.09], [-8.42, -2.64, 48.09], [-7.34, 3.5, 46.48], [-6.2, -1.1, 46.48], [-0.7, 5.04, 44.88], [-8.42, -2.64, 44.88], [-7.34, 3.5, 43.27], [-6.2, 1.97, 43.27], [-0.7, 1.97, 41.66], [-8.42, -2.64, 41.66], [-7.35, 3.51, 40.05], [-6.2, -1.1, 40.05], [-0.69, 1.97, 38.47], [-8.41, -2.64, 38.44], [-7.34, 3.5, 36.81], [-6.21, -1.1, 36.84], [-0.5, 1.97, 35.44], [-8.4, -2.64, 35.21], [-2.7, 3.5, 52.71], [-1.75, 1.97, 52.96], [-5.12, -1.1, 51.35], [-3.99, 3.5, 51.3], [-2.9, 3.5, 49.68], [-1.76, 5.04, 49.71], [-5.13, -1.1, 48.09], [-3.99, 3.51, 48.09], [-2.91, 3.5, 46.48], [-1.77, 5.04, 46.48], [-5.13, 1.97, 44.88], [-3.99, 3.51, 44.88], [-2.91, 3.5, 43.27], [-1.77, 1.97, 43.27], [-5.13, -1.1, 41.66], [-3.99, 3.51, 41.66], [-2.91, 3.51, 40.05], [-1.77, 5.04, 40.05], [-5.12, -1.1, 38.46], [-3.98, 3.51, 38.45], [-2.9, 3.51, 36.82], [-1.78, 5.04, 36.84], [-4.97, -1.1, 35.38], [-3.97, 3.5, 35.22]], "relaxed_positions_A": [[-5.32, 1.02, 7.52], [-7.1, 2.05, 9.31], [-5.32, 1.02, 11.11], [-7.09, 2.05, 14.58], [-5.32, 1.02, 16.38], [-7.09, 2.05, 18.18], [-5.32, 1.02, 21.7], [-7.09, 2.05, 23.5], [-5.32, 1.02, 25.29], [-7.09, 2.02, 28.78], [-5.32, 1.01, 30.58], [-7.06, 2.02, 32.4], [-1.78, 1.02, 7.52], [-3.55, 2.05, 9.31], [-1.78, 1.02, 11.11], [-3.55, 2.05, 14.58], [-1.77, 1.02, 16.38], [-3.55, 2.05, 18.18], [-1.77, 1.02, 21.7], [-3.55, 2.05, 23.5], [-1.77, 1.02, 25.29], [-3.55, 2.03, 28.78], [-1.78, 0.98, 30.56], [-3.53, 2.02, 32.35], [-3.55, 4.09, 7.52], [-5.33, -1.02, 9.31], [-3.55, 4.09, 11.11], [-5.32, -1.02, 14.58], [-3.55, 4.09, 16.38], [-5.32, -1.02, 18.18], [-3.55, 4.09, 21.7], [-5.32, -1.02, 23.5], [-3.55, 4.09, 25.29], [-5.32, -1.06, 28.8], [-3.53, 4.07, 30.59], [-5.34, -1.05, 32.35], [-7.1, -2.05, 7.52], [-0.01, 2.05, 9.31], [-7.1, -2.05, 11.11], [0.0, 2.05, 14.58], [-7.09, -2.05, 16.38], [0.0, 2.05, 18.18], [-7.09, -2.05, 21.7], [0.0, 2.05, 23.5], [-7.09, -2.05, 25.29], [-8.86, -1.04, 28.79], [-7.1, -2.1, 30.58], [-0.02, 2.02, 32.33], [-0.0, 4.09, 7.52], [-1.78, 5.12, 9.31], [-0.01, 4.09, 11.11], [-1.77, 5.12, 14.58], [0.0, 4.09, 16.38], [-1.77, 5.12, 18.18], [0.0, 4.09, 21.7], [-1.77, 5.12, 23.5], [0.0, 4.09, 25.29], [-1.77, 5.08, 28.78], [-8.85, 1.02, 30.59], [-1.76, 5.09, 32.4], [-7.13, 0.44, 52.72], [-6.18, -1.1, 52.97], [-0.68, 5.04, 51.36], [-8.42, 0.44, 51.31], [-7.33, 0.44, 49.69], [-6.19, 1.97, 49.72], [-0.69, 5.04, 48.11], [-8.42, 0.44, 48.11], [-7.34, 0.44, 46.5], [-6.2, 1.97, 46.5], [-0.69, 1.97, 44.89], [-8.42, 0.44, 44.89], [-7.34, 0.44, 43.28], [-6.2, -1.1, 43.28], [-0.69, 5.04, 41.67], [-8.42, 0.44, 41.67], [-7.34, 0.44, 40.06], [-6.2, 1.97, 40.07], [-0.69, 5.04, 38.46], [-8.41, 0.44, 38.46], [-7.34, 0.44, 36.82], [-6.21, 1.98, 36.87], [-0.54, 5.05, 35.38], [-8.4, 0.45, 35.22], [-2.7, 0.44, 52.72], [-1.75, 5.04, 52.97], [-5.12, 1.97, 51.36], [-3.99, 0.44, 51.31], [-2.9, 0.44, 49.69], [-1.76, 1.97, 49.72], [-5.13, 1.97, 48.11], [-3.98, 0.44, 48.11], [-2.91, 0.44, 46.5], [-1.77, 1.97, 46.5], [-5.13, -1.1, 44.89], [-3.98, 0.44, 44.89], [-2.91, 0.44, 43.28], [-1.77, 5.04, 43.28], [-5.13, 1.97, 41.67], [-3.98, 0.44, 41.67], [-2.91, 0.44, 40.06], [-1.77, 1.97, 40.07], [-5.12, 1.97, 38.48], [-3.98, 0.44, 38.45], [-2.91, 0.44, 36.81], [-1.78, 1.98, 36.85], [-4.94, 1.98, 35.45], [-3.97, 0.44, 35.21], [-7.13, 3.51, 52.72], [-6.18, 1.97, 52.97], [-0.68, 1.97, 51.36], [-8.42, -2.63, 51.31], [-7.33, 3.51, 49.69], [-6.19, -1.1, 49.72], [-0.69, 1.97, 48.11], [-8.42, -2.63, 48.11], [-7.34, 3.51, 46.5], [-6.2, -1.1, 46.5], [-0.69, 5.04, 44.89], [-8.42, -2.63, 44.89], [-7.34, 3.51, 43.28], [-6.2, 1.97, 43.28], [-0.69, 1.97, 41.67], [-8.42, -2.63, 41.67], [-7.34, 3.51, 40.06], [-6.2, -1.1, 40.06], [-0.69, 1.97, 38.47], [-8.41, -2.63, 38.45], [-7.34, 3.51, 36.81], [-6.21, -1.1, 36.83], [-0.5, 1.98, 35.42], [-8.4, -2.64, 35.21], [-2.7, 3.51, 52.72], [-1.75, 1.97, 52.97], [-5.12, -1.1, 51.36], [-3.99, 3.51, 51.31], [-2.9, 3.51, 49.69], [-1.76, 5.04, 49.72], [-5.13, -1.1, 48.11], [-3.98, 3.51, 48.11], [-2.91, 3.51, 46.5], [-1.77, 5.04, 46.5], [-5.13, 1.97, 44.89], [-3.98, 3.51, 44.89], [-2.91, 3.51, 43.28], [-1.77, 1.97, 43.28], [-5.13, -1.1, 41.67], [-3.98, 3.51, 41.67], [-2.91, 3.51, 40.06], [-1.77, 5.04, 40.06], [-5.13, -1.1, 38.46], [-3.98, 3.51, 38.46], [-2.91, 3.51, 36.82], [-1.78, 5.05, 36.84], [-4.96, -1.09, 35.36], [-3.97, 3.51, 35.22]], "largest_force_eV_per_A": 0.043}, "run_times": ["structure search with the learned potential PET-MAD and D3 (156 atoms): 254 s on 16 vCPUs (AMD EPYC).", "r²SCAN+rVV10 potentials and edges of a bulk crystal in our DFT code, 2 runs (2 to 6 atoms): 4 to 6 s each on 16 vCPUs (AMD EPYC).", "HSE06 band edges of a bulk crystal in our DFT code, 2 runs (2 to 6 atoms): 4 to 31 s each on 16 vCPUs (AMD EPYC, Intel Xeon).", "r²SCAN+rVV10 relaxation of a slab in our DFT code, 3 runs (60 to 156 atoms): 36 to 433 s each on 16 vCPUs (AMD EPYC).", "r²SCAN+rVV10 single point of a slab in our DFT code, 3 runs (60 to 156 atoms): 71 to 475 s each on 16 vCPUs (AMD EPYC, Intel Xeon)."]}